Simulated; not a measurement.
{"material": "Im-3m Mo(100) on Immm LiC(101)", "family": "metals on semiconductors and insulators", "design": {"substrate": "LiC", "film": "Mo", "fit": 1}, "method": "One abrupt interface between two stoichiometric slabs in vacuum, at 0 K, with the film strained to the substrate. Indices are on the axes of each space group's standard setting. Each crystal was relaxed beforehand in r²SCAN+rVV10 in VASP. The learned potential PET-MAD ranked its faces and endings, and with D3 chose the arrangement, and but for magnetic metals and some other magnets set the film's thinning and inner displacements and each slab's far face, which DFT holds as they are. r²SCAN+rVV10 in our DFT code (PAW, 480 eV, dipole correction) relaxed up to 6 Å on each side of the interface, and the same atoms of each slab alone, for up to three pairs of endings. The values are those of the pair with the highest work of separation less the cost of its two cuts, which is the potential's less what the bare slabs gain in DFT. Band edges are those of the unstrained bulk crystals in HSE06, plus any spin–orbit shift from r²SCAN in VASP, lined up by the atoms' potentials in each slab's middle, and followed to the interface along any field there.", "check_against_measurements": {"summary": "The barriers were compared with published measurements on 249 pairs, whatever face was measured and with a pair's two barriers related by its measured gap, and were 0.45 eV off for electrons and 0.53 for holes (root mean square), with the largest misses on wide gaps. Their differences between two substrates under one metal beat predicting none, though for electrons only narrowly without the gaps of over 5 eV, but those between two metals on one substrate didn't: they were 0.44 eV off against 0.38, though 70% of those measured at 0.2 eV or more had the right sign. The works were compared with those of 62 pairs, mostly from liquid drops on ceramics or glass and then raised by 28% (the median by which the solid metals' calculated surface energies exceed their liquids' measured surface tensions), and were 0.76 J/m² too high on average, most of all on nitrides, SiC and diamond, and their differences were worse than predicting none (1.04 against 0.54 J/m²). The dipole is unchecked. Where two metals' barriers were calculated to differ by 0.65 eV or more, the measured difference was typically a third of that, so a ranking of metals is the calculation's, and may not hold in real contacts. The 25 electron barriers that were calculated at 0.6 eV or less, with 1.5 eV or more for holes, were 0.5 eV too low on average. About a fifth of the library was added after this comparison: most of its magnets, ordered alloys and semimetals, every crystal of over 24 atoms, and those with Pr, Nd or a noble gas. Eleven electron barriers with those metals, seven of them Cr's, were then 0.77 eV off, or 0.43 without Cr on BN, which was 2.2 eV too low. Three more were stopped unfinished.", "properties": {"electron barrier": {"bar": "missed, with an error in a change of substrate of 0.63 eV, against a bar of 0.40 and 1.31 for predicting no change", "least_change_taken_as_resolved": "0.65 eV"}, "hole barrier": {"bar": "missed, with an error in a change of substrate of 0.80 eV, against a bar of 0.40 and 1.71 for predicting no change", "least_change_taken_as_resolved": "0.8 eV"}}, "failed": {"a barrier's change between two metals on one substrate": "an error of 0.44 eV, against a bar of 0.40 and 0.38 for predicting no change", "work of separation": "an error in a change of 1.04 J/m², against a bar of 0.45 and 0.54 for predicting no change"}}, "known_limit": "Against measurements of liquid metals on crystals with a gap, this method's works of separation did worse than predicting no change. They are those of ideal, clean faces, and can be many times the measured ones, above all on diamond, SiC and nitrides. Our DFT code often warns that a k-mesh, which is shifted off Γ, lacks the crystal's symmetry. For 107 bulk crystals with that warning, the HSE06 gaps were within 0.1 eV of VASP's. Its effect on the slabs is untested.", "warnings": ["Nothing tests how far the two crystals would react in time, or whether this interface could be grown. Other faces, endings or oxygen contents can give very different values."], "caution": "Some of these results are doubtful; see the notes after them.", "substrate": {"formula": "LiC", "space_group": "Immm", "lattice_lengths_A": [3.582, 4.812, 5.329], "face": "(101)", "cells_in_the_ending": 1, "outer_planes_before_relaxing": "Li, C₂ at 0.7 Å, Li at 1.4 Å, Li at 3.0 Å", "on_the_relaxed_bare_face": "each element's outermost atom lies at a depth of 0.0 Å for Li and 0.5 Å for C", "hse06_gap_eV": 4.64, "r2scan_rvv10_gap_without_spin_orbit_coupling_eV": 3.68, "spin_orbit_coupling_included": false, "bare_ionisation_energy_eV": 6.39, "bare_electron_affinity_eV": 1.75}, "film": {"formula": "Mo", "space_group": "Im-3m", "lattice_lengths_A": [3.149, 3.149, 3.149], "face": "(100)", "cells_in_the_ending": 1, "outer_planes_before_relaxing": "Mo, Mo at 1.6 Å", "note": "The lattice lengths are the unstrained crystal's, and the bare levels the strained film's.", "bare_work_function_eV": 3.85}, "fit": "6 cells of Mo(100) on 4 of LiC(101), with [001] along [10-1], in 61.8 Å² and 160 atoms; the film is strained by +2.0% and +1.9% in the plane and −1.1% along its normal", "values": {"electron_barrier_eV": 0.41, "hole_barrier_eV": 4.23, "work_of_separation_J_per_m2": 2.3, "shortest_distance_across_A": 2.05, "interface_dipole_eV": 1.69}, "standard_errors": {}, "definitions": {"electron_barrier_eV": "The substrate's conduction edge less the Fermi level.", "hole_barrier_eV": "The Fermi level less the substrate's valence edge.", "work_of_separation_J_per_m2": "The energy to part the interface into two relaxed slabs, with the film still strained.", "shortest_distance_across_A": "The shortest distance between an atom of the substrate and one of the film.", "interface_dipole_eV": "How far joining raises the film's levels against the substrate's, from where a common vacuum level puts them."}, "search": ["the learned potential PET-MAD, with D3's dispersion, relaxed 32 placings, and has a work of separation of 2.59 J/m² for this one", "LiC ends, before relaxing and in one cell of its face, in Li, C₂ at 0.7 Å, Li at 1.4 Å, Li at 3.0 Å"], "other_endings": [], "bonding": "shortest distance across 2.05 Å (Mo–C, the film's atom first); contacts within 1.17 times their covalent radii and 0.7 Å of both atoms' shortest: Mo–C 19.4 per nm² at 2.05–2.34 Å, Mo–Li 9.7 per nm² at 2.67–3.22 Å", "structure": {"cell_A": [[-5.138, 3.851, 0.0], [-5.772, -7.701, 0.0], [0.0, 0.0, 44.8]], "symbols": "Li C C Li Li C C Li Li C C Li Li C C Li Li C C Li Li C C Li Li C C Li Li C C Li Li C C Li Li C C Li Li C C Li Li C C Li Li C C Li Li C C Li Li C C Li Li C C Li Li C C Li Li C C Li Li C C Li Li C C Li Li C C Li Li C C Li Li C C Li Li C C Li Li C C Li Li C C Li Li C C Li Li C C Li Mo Mo Mo Mo Mo Mo Mo Mo Mo Mo Mo Mo Mo Mo Mo Mo Mo Mo Mo Mo Mo Mo Mo Mo Mo Mo Mo Mo Mo Mo Mo Mo Mo Mo Mo Mo Mo Mo Mo Mo Mo Mo Mo Mo Mo Mo Mo Mo", "substrate_atoms": 112, "positions_from_the_learned_potential_A": [[-6.42, -1.2, 6.97], [-5.12, -2.95, 7.49], [-4.37, -1.95, 7.49], [-3.05, -3.72, 8.2], [-4.89, -2.35, 9.75], [-4.68, -0.28, 10.48], [-6.81, -3.13, 10.48], [-6.59, -1.07, 11.19], [-3.3, -3.54, 12.73], [-7.09, -1.48, 13.44], [-6.34, -0.48, 13.44], [-4.99, -2.27, 14.15], [-6.84, -0.89, 15.7], [-5.49, -2.68, 16.41], [-4.74, -1.68, 16.41], [-3.39, -3.47, 17.12], [-5.24, -2.09, 18.67], [-5.02, -0.03, 19.38], [-7.15, -2.88, 19.38], [-6.93, -0.82, 20.1], [-3.66, -3.32, 21.59], [-7.35, -1.19, 22.3], [-6.61, -0.2, 22.46], [-5.41, -2.13, 22.95], [-7.2, -0.9, 24.54], [-5.88, -2.46, 25.09], [-5.19, -1.45, 25.61], [-3.64, -2.95, 25.43], [-2.41, -1.2, 6.97], [-6.25, 0.9, 7.49], [-5.5, 1.9, 7.49], [-4.18, 0.13, 8.2], [-6.02, 1.5, 9.75], [-0.66, -0.28, 10.48], [-2.8, -3.13, 10.48], [-2.58, -1.07, 11.19], [-4.42, 0.31, 12.73], [-3.08, -1.48, 13.44], [-2.32, -0.48, 13.44], [-6.12, 1.58, 14.15], [-2.82, -0.89, 15.7], [-6.61, 1.17, 16.41], [-5.86, 2.17, 16.41], [-4.52, 0.38, 17.12], [-6.36, 1.76, 18.67], [-1.0, -0.03, 19.38], [-3.14, -2.88, 19.38], [-2.92, -0.82, 20.1], [-4.78, 0.6, 21.55], [-3.51, -1.2, 22.4], [-2.78, -0.18, 22.37], [-6.58, 1.9, 22.87], [-2.99, -0.68, 24.51], [-1.47, -1.89, 25.09], [-0.8, -0.91, 25.69], [-5.2, 0.55, 24.51], [-9.31, -5.05, 6.97], [-2.24, 0.9, 7.49], [-7.26, -5.8, 7.49], [-5.94, -7.57, 8.2], [-2.01, 1.5, 9.75], [-7.56, -4.13, 10.48], [-3.93, 0.72, 10.48], [-9.47, -4.92, 11.19], [-0.41, 0.31, 12.73], [-4.2, 2.37, 13.44], [-9.22, -4.33, 13.44], [-2.1, 1.58, 14.15], [-3.95, 2.96, 15.7], [-2.6, 1.17, 16.41], [-7.62, -5.53, 16.41], [-0.5, 0.38, 17.12], [-2.35, 1.76, 18.67], [-7.9, -3.88, 19.38], [-4.27, 0.97, 19.38], [-4.04, 3.03, 20.1], [-0.81, 0.56, 21.55], [-4.63, 2.71, 22.37], [-9.62, -4.0, 22.4], [-8.32, -5.78, 22.87], [-4.22, 3.04, 24.51], [-3.37, 1.01, 25.69], [-2.62, 1.93, 25.09], [-6.64, -6.74, 24.52], [-5.3, -5.05, 6.97], [-9.14, -2.95, 7.49], [-8.39, -1.95, 7.49], [-7.06, -3.72, 8.2], [-8.91, -2.35, 9.75], [-3.55, -4.13, 10.48], [-5.68, -6.98, 10.48], [-5.46, -4.92, 11.19], [-7.31, -3.54, 12.73], [-5.96, -5.33, 13.44], [-5.21, -4.33, 13.44], [-9.0, -2.27, 14.15], [-5.71, -4.74, 15.7], [-9.5, -2.68, 16.41], [-8.75, -1.68, 16.41], [-7.4, -3.47, 17.12], [-9.25, -2.09, 18.67], [-3.89, -3.88, 19.38], [-6.02, -6.73, 19.38], [-5.8, -4.67, 20.1], [-7.64, -3.27, 21.59], [-6.32, -5.16, 22.46], [-5.57, -4.17, 22.3], [-9.27, -1.92, 22.95], [-5.82, -4.41, 24.54], [-4.72, -6.17, 25.62], [-3.94, -5.23, 25.09], [-7.99, -3.4, 25.43], [-3.88, -2.6, 37.83], [-8.7, -1.0, 36.52], [-3.89, -2.61, 34.88], [-8.71, -1.01, 33.37], [-3.89, -2.62, 31.78], [-8.71, -1.0, 30.27], [-3.85, -2.62, 28.63], [-8.82, -1.17, 27.23], [-1.96, -0.04, 37.83], [-6.78, 1.56, 36.52], [-1.96, -0.04, 34.88], [-6.78, 1.56, 33.37], [-1.97, -0.05, 31.79], [-6.79, 1.56, 30.3], [-1.97, -0.05, 28.7], [-6.67, 1.63, 27.23], [-5.8, -5.17, 37.83], [-10.63, -3.57, 36.52], [-5.81, -5.18, 34.88], [-10.63, -3.57, 33.37], [-5.82, -5.17, 31.78], [-10.63, -3.57, 30.24], [-5.82, -5.17, 28.67], [-5.56, -7.4, 27.02], [-6.45, -0.68, 37.83], [-6.13, -2.93, 36.52], [-6.46, -0.68, 34.88], [-6.14, -2.93, 33.37], [-6.46, -0.69, 31.79], [-6.14, -2.93, 30.27], [-6.46, -0.68, 28.67], [-6.01, -2.76, 27.23], [-4.53, 1.89, 37.83], [-4.21, -0.36, 36.52], [-4.53, 1.88, 34.88], [-4.21, -0.36, 33.37], [-4.53, 1.88, 31.79], [-4.21, -0.37, 30.23], [-4.53, 1.89, 28.7], [-4.25, -0.3, 27.01], [-8.37, -3.25, 37.83], [-8.06, -5.5, 36.52], [-8.38, -3.25, 34.88], [-8.06, -5.5, 33.37], [-8.38, -3.25, 31.78], [-8.06, -5.5, 30.3], [-8.36, -3.28, 28.64], [-8.1, -5.62, 27.23]], "relaxed_positions_A": [[-6.42, -1.2, 6.97], [-5.12, -2.95, 7.49], [-4.37, -1.95, 7.49], [-3.05, -3.72, 8.2], [-4.89, -2.35, 9.75], [-4.68, -0.28, 10.48], [-6.81, -3.13, 10.48], [-6.59, -1.07, 11.19], [-3.3, -3.54, 12.73], [-7.09, -1.48, 13.44], [-6.34, -0.48, 13.44], [-4.99, -2.27, 14.15], [-6.84, -0.89, 15.7], [-5.49, -2.68, 16.41], [-4.74, -1.68, 16.41], [-3.39, -3.47, 17.12], [-5.24, -2.09, 18.67], [-5.02, -0.03, 19.38], [-7.15, -2.88, 19.38], [-6.93, -0.82, 20.1], [-3.66, -3.3, 21.65], [-7.36, -1.2, 22.3], [-6.63, -0.19, 22.41], [-5.41, -2.13, 23.07], [-7.2, -0.9, 24.63], [-5.87, -2.47, 25.16], [-5.2, -1.49, 25.77], [-3.63, -2.96, 25.56], [-2.41, -1.2, 6.97], [-6.25, 0.9, 7.49], [-5.5, 1.9, 7.49], [-4.18, 0.13, 8.2], [-6.02, 1.5, 9.75], [-0.66, -0.28, 10.48], [-2.8, -3.13, 10.48], [-2.58, -1.07, 11.19], [-4.42, 0.31, 12.73], [-3.08, -1.48, 13.44], [-2.32, -0.48, 13.44], [-6.12, 1.58, 14.15], [-2.82, -0.89, 15.7], [-6.61, 1.17, 16.41], [-5.86, 2.17, 16.41], [-4.52, 0.38, 17.12], [-6.36, 1.76, 18.67], [-1.0, -0.03, 19.38], [-3.14, -2.88, 19.38], [-2.92, -0.82, 20.1], [-4.78, 0.61, 21.61], [-3.5, -1.22, 22.4], [-2.75, -0.22, 22.32], [-6.53, 1.88, 22.96], [-2.97, -0.63, 24.55], [-1.36, -1.77, 25.07], [-0.72, -0.93, 25.87], [-5.17, 0.56, 24.87], [-9.31, -5.05, 6.97], [-2.24, 0.9, 7.49], [-7.26, -5.8, 7.49], [-5.94, -7.57, 8.2], [-2.01, 1.5, 9.75], [-7.56, -4.13, 10.48], [-3.93, 0.72, 10.48], [-9.47, -4.92, 11.19], [-0.41, 0.31, 12.73], [-4.2, 2.37, 13.44], [-9.22, -4.33, 13.44], [-2.1, 1.58, 14.15], [-3.95, 2.96, 15.7], [-2.6, 1.17, 16.41], [-7.62, -5.53, 16.41], [-0.5, 0.38, 17.12], [-2.35, 1.76, 18.67], [-7.9, -3.88, 19.38], [-4.27, 0.97, 19.38], [-4.04, 3.03, 20.1], [-0.8, 0.56, 21.61], [-4.58, 2.7, 22.31], [-9.6, -4.01, 22.39], [-8.29, -5.81, 22.97], [-4.26, 3.01, 24.54], [-3.32, 0.95, 25.86], [-2.68, 1.82, 25.09], [-6.65, -6.78, 24.88], [-5.3, -5.05, 6.97], [-9.14, -2.95, 7.49], [-8.39, -1.95, 7.49], [-7.06, -3.72, 8.2], [-8.91, -2.35, 9.75], [-3.55, -4.13, 10.48], [-5.68, -6.98, 10.48], [-5.46, -4.92, 11.19], [-7.31, -3.54, 12.73], [-5.96, -5.33, 13.44], [-5.21, -4.33, 13.44], [-9.0, -2.27, 14.15], [-5.71, -4.74, 15.7], [-9.5, -2.68, 16.41], [-8.75, -1.68, 16.41], [-7.4, -3.47, 17.12], [-9.25, -2.09, 18.67], [-3.89, -3.88, 19.38], [-6.02, -6.73, 19.38], [-5.8, -4.67, 20.1], [-7.64, -3.26, 21.65], [-6.33, -5.14, 22.4], [-5.56, -4.16, 22.3], [-9.26, -1.92, 23.07], [-5.83, -4.4, 24.63], [-4.69, -6.15, 25.77], [-3.94, -5.23, 25.16], [-7.98, -3.41, 25.56], [-3.85, -2.62, 37.93], [-8.67, -1.02, 36.62], [-3.86, -2.63, 34.98], [-8.67, -1.03, 33.47], [-3.86, -2.63, 31.88], [-8.67, -1.02, 30.38], [-3.81, -2.65, 28.76], [-8.8, -1.2, 27.35], [-1.92, -0.06, 37.93], [-6.75, 1.54, 36.62], [-1.93, -0.06, 34.98], [-6.75, 1.54, 33.47], [-1.93, -0.06, 31.89], [-6.75, 1.54, 30.4], [-1.93, -0.06, 28.82], [-6.67, 1.64, 27.36], [-5.77, -5.19, 37.93], [-10.59, -3.59, 36.62], [-5.78, -5.2, 34.98], [-10.6, -3.59, 33.47], [-5.78, -5.2, 31.88], [-10.59, -3.59, 30.36], [-5.8, -5.18, 28.77], [-5.48, -7.43, 27.19], [-6.42, -0.7, 37.93], [-6.1, -2.95, 36.62], [-6.42, -0.7, 34.98], [-6.1, -2.95, 33.47], [-6.43, -0.7, 31.88], [-6.11, -2.95, 30.38], [-6.44, -0.68, 28.77], [-5.98, -2.78, 27.35], [-4.49, 1.87, 37.93], [-4.18, -0.38, 36.62], [-4.5, 1.86, 34.98], [-4.18, -0.38, 33.47], [-4.5, 1.86, 31.89], [-4.19, -0.39, 30.36], [-4.5, 1.86, 28.82], [-4.2, -0.36, 27.18], [-8.34, -3.27, 37.93], [-8.02, -5.52, 36.62], [-8.35, -3.27, 34.98], [-8.03, -5.52, 33.47], [-8.35, -3.27, 31.88], [-8.02, -5.51, 30.4], [-8.32, -3.31, 28.76], [-8.1, -5.63, 27.36]], "largest_force_eV_per_A": 0.048}, "notes_on_the_results": {"warnings": ["The joined cell has rearranged, moving an atom of Li in LiC by 1.2 Å, and another search could end elsewhere."]}, "run_times": ["structure search with the learned potential PET-MAD and D3 (160 atoms): 356 s on 16 vCPUs (Intel Xeon).", "r²SCAN+rVV10 potentials and edges of a bulk crystal in our DFT code (4 atoms): 5 s on 16 vCPUs (AMD EPYC).", "HSE06 band edges of a bulk crystal in our DFT code (4 atoms): 4 s on 16 vCPUs (AMD EPYC).", "r²SCAN+rVV10 relaxation of a slab in our DFT code, 3 runs (48 to 160 atoms): 49 to 595 s each on 16 vCPUs (AMD EPYC).", "r²SCAN+rVV10 single point of a slab in our DFT code, 3 runs (48 to 160 atoms): 22 to 244 s each on 16 vCPUs (AMD EPYC)."]}